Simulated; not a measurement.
{"film": "amorphous In–Sn–Zn oxide (In:Sn:Zn = 4:1:1)", "defect": "an oxygen vacancy", "series": "Oxygen vacancies in amorphous In–Sn–Zn oxide (In:Sn:Zn = 4:1:1), from site to site", "method": "Plane-wave PAW DFT in our DFT code, at the one k-point (¼, ¼, ¼) and at the film's own fixed lattice. r²SCAN found the structures, with the middle of a smooth cutoff at 330 eV in the searches and then at 540 eV. HSE06, DD-PBE0 and HISS are single points at those structures, at 510 eV. DD-PBE0 has 1/ε∞ = 0.248 of exact exchange, by the film's calculated ε∞, and HISS is a double range-separated hybrid. An even number of electrons was relaxed without spin, and then tested for a lower magnetic state in r²SCAN, but in the hybrids only at saddles with a narrow gap. \"HSE06, relaxed\" is no single point, but has each structure converged again in HSE06. At each charge DFT relaxed starting structures about the site, and for a full shell that stayed there a learned potential proposed more. The lowest form at the site was taken, which needn't be the lowest in the cell. Where hops were searched, it then settled, step by step, into any lower minimum that it reaches with its electrons kept, either over less than 0.2 eV or, if that minimum is no hop away, by a way no higher than its lowest hop. Values are for the settled form unless they say otherwise. A vacancy lies at that O site of the perfect film which is left over when all O are matched to those by the least movement, so it can move while trapped electrons stay on some of the same metals. An ionised one often settles at another site, and its main level then includes that move. Annealing, which wasn't done, would let an ionised one find lower sites and the glass close up further about it, and so raise its levels. Where no other start held two electrons, some moved metals or an O by 1 to 3 Å to make room for them, and how fast such a form arises is unknown. A hop moves an O or H by over 1.5 Å to another site, or changes what an H is bonded to. It keeps any trapped electrons at every minimum and saddle on its way, and in r²SCAN has a barrier back of at least 0.15 eV. Its barrier is r²SCAN's highest saddle over the start, with no zero-point energy or correction for images. Where it has several, those within 0.1 eV of that one were tested too, and some lower ones, as where its prefactor is large. Its rate adds the waiting time over any of them that lengthens the wait by a quarter or more in some method. An untested one may still be the slowest. A rate is along that one way, and counts no time in any minimum but the start. A hop's end may fall further. A single hop may be undone, so these aren't the activation energies of diffusion. Climbing-image nudged elastic bands (NEBs) ran towards the likeliest neighbouring minima. A saddle was sought at each hump, and any that converged was relaxed down both sides, until saddles, or NEBs with no hump, joined the two ends, or a few rounds had run. The lowest hops found are given, with each sort of end in turn. Rates are from harmonic transition-state theory with quantum modes and no thermal expansion, times Skodje and Truhlar's tunnelling factor for a parabolic barrier. A prefactor is one saddle's rate divided by exp(−barrier/kT), so it includes the zero-point energy, which the barrier leaves out. Every method's rate has r²SCAN's prefactor, in which any other mode within 15 cm⁻¹ of zero counts as 15. The modes are the whole cell's, at the lower cutoff. Structures and charges are r²SCAN's. A metal counts as bonded to O and to H within 2.65 and 2.45 Å for In, 2.6 and 2.35 Å for Sn and 2.5 and 2.25 Å for Zn. A bond to O is broken or made if it passes that by 0.15 Å on both sides. Coordinates are in Å from the O, the vacant site, the H or the middle of two H.", "film's_making": "The film is modelled by 6 cubic and periodic cells of 150 atoms, with no surface and no hydrogen of their own. They're fully oxidised (In at +3, Sn at +4, Zn at +2), so no cation dopes them, and they have no carriers. A learned potential cooled each from a melt, at 30 K/ps from 1,900 to 700 K, at no pressure. Its cations began mixed at random, and cells so small can't show whether they would separate. r²SCAN relaxed the cells to zero pressure, though a cube keeps a shear stress, mostly of 1 to 2 GPa, and aged them: it put a vacancy (neutral, and +2) or a proton at each O, or a hydride beside each metal atom, relaxed, undid that and relaxed again, and kept forms that were over 0.04 eV lower with no O–O or metal–metal bond. A wider search can still find lower ones. A sputtered or ALD film isn't made so, and its structure may differ.", "known_errors": "A random sample of defects was repeated, across some tens of amorphous oxides of In or Sn with various other cations. At the same structures, 55 r²SCAN barriers differed in VASP by 0.04 eV (root mean square; 5% of their mean). Against the RPA at the same structures, 227 barriers differed by 14% of their mean in r²SCAN, 8% in HSE06, 7% in DD-PBE0 and 18% in HISS (root mean squares). On average r²SCAN's were 7% lower, and HISS's 7% higher. The following tests are of the same methods in amorphous In–Ga–Zn oxides, and not in this film. At 34 sites r²SCAN's search was repeated with twice the effort and another seed. Of their 50 lowest barriers, 37 stayed within 0.05 eV. The rest moved by a median of 24%, and three several-fold, mostly as the defect began in another form. At the full cutoff and with opposite finite differences, 12 hops' r²SCAN prefactors moved by 0.08 of a decade (root mean square; 20%), but the harmonic approximation itself wasn't tested. Converged again in cells eight times as large, in r²SCAN at the lower cutoff, 61 barriers moved by 0.10 eV (root mean square; 12% of their mean), and most where the defect rearranges the film widely. Nine more had saddles whose filled level lay over r²SCAN's conduction edge or within 0.3 eV of it, and at least four of those ionised. Even with their electrons kept at the defect, the nine fell by 25% on average (17% in HSE06 at those structures), and two by over 75%. ", "lab_check": "Nothing that this method gives for defects in this film has been checked against measurements. Against six measured amorphous oxides with Sn or Mg, HSE06's gaps were on average 31% too narrow, and HISS's and DD-PBE0's 12 and 15% off (root mean squares). What follows is of the same method in oxides of In, Ga and Zn alone. We found no measured barrier or rate that is known to be this defect's, so these values are unchecked. Models of films' anneals and transistors' drift that were built on like calculations have missed their tests against measurements.", "cell": {"atoms": "In40 Sn10 Zn10 O90", "side_Å": 12.44, "film's_density_g/cm³": 6.72}, "site": "cell 4, site 113 (In4), an O that was chosen at random, apart from its cell's others", "charges": [{"charge": "+2", "start": {"vacant_O_site_in_the_perfect_film,_which_isn't_the_chosen_one": {"its_metals_(and_how_many_O_each_has)": "Sn at 2.02 Å (6 O), In at 2.21 Å (6 O), In at 2.25 Å (6 O), In at 2.50 Å (6 O)", "Bader_charge_e": -1.29, "electron's_potential_energy_over_the_mean_at_O_eV": -0.02}}, "search": "12 relaxations at neighbouring places, 13 NEBs and 10 saddles", "hops": [{"hop": "the vacancy moves", "saddles_on_the_way": 1, "film's_change": {"furthest_move": "O by 2.40 Å", "move_over_0.5_Å": "7 O and 5 In", "bonds_broken": "7 In–O and 3 Zn–O", "bonds_made": "9 In–O, 1 Sn–O and 2 Zn–O"}, "saddle": {"its_unstable_mode_moves_most": "O", "moving_O's_metals": "In at 2.00 Å (5 O), In at 2.02 Å (5 O)", "atoms_within_3.5_Å_of_the_moving_O_xyz": "O 0.00 0.00 0.00; In 1.08 -0.96 1.39; In 0.02 1.96 -0.47; O -2.14 0.49 -1.58; In -2.68 -1.13 -0.36; O 2.85 -1.19 0.19; O -2.34 -1.30 1.74; O 0.36 -2.91 1.38; In 1.46 -1.73 -2.34; O 1.09 2.87 1.25; O 2.03 2.26 -1.39; O -1.60 -2.60 -1.39; O 2.26 0.30 2.60; O -0.20 1.99 -2.85; In 3.29 0.65 -0.96", "imaginary_wavenumber_cm⁻¹": 89}, "end": {"metals_about_the_emptied_site": "In4"}, "end_over_the_start_eV": {"r²SCAN": -0.22, "HSE06": -0.05, "DD-PBE0": -0.05, "HISS": 0.12, "HSE06, relaxed": -0.04}, "barrier_eV": {"r²SCAN": 0.44, "HSE06": 0.52, "DD-PBE0": 0.52, "HISS": 0.56, "HSE06, relaxed": 0.5}, "barrier's_range_across_methods": {"eV": 0.12, "percent_of_their_mean": 23}, "zero-point_change_eV": -0.04, "rates": {"100 °C": {"prefactor_THz": 100.0, "log10_of_the_rate_per_second": {"r²SCAN": 8.0, "HSE06": 7.0, "DD-PBE0": 7.0, "HISS": 6.4, "HSE06, relaxed": 7.3}, "range_in_decades": 1.6}, "250 °C": {"prefactor_THz": 93.0, "log10_of_the_rate_per_second": {"r²SCAN": 9.7, "HSE06": 9.0, "DD-PBE0": 9.0, "HISS": 8.6, "HSE06, relaxed": 9.2}, "range_in_decades": 1.1}, "400 °C": {"prefactor_THz": 90.0, "log10_of_the_rate_per_second": {"r²SCAN": 10.6, "HSE06": 10.1, "DD-PBE0": 10.1, "HISS": 9.7, "HSE06, relaxed": 10.2}, "range_in_decades": 0.9}}}, {"hop": "the vacancy moves", "saddles_on_the_way": 1, "film's_change": {"furthest_move": "O by 2.31 Å", "move_over_0.5_Å": "3 O and 1 In", "bonds_broken": "6 In–O, 2 Sn–O and 1 Zn–O", "bonds_made": "5 In–O, 1 Sn–O and 1 Zn–O"}, "saddle": {"its_unstable_mode_moves_most": "O", "moving_O's_metals": "In at 2.14 Å (5 O), In at 2.16 Å (5 O), Sn at 2.60 Å (7 O)", "atoms_within_3.5_Å_of_the_moving_O_xyz": "O 0.00 0.00 0.00; In 0.84 1.44 -1.35; In -0.19 -2.06 -0.60; Sn 2.15 -0.32 1.42; O 1.75 -2.04 0.35; O 2.26 1.59 0.26; O -1.26 2.28 -0.99; O -1.66 -2.10 0.98; In -1.60 1.94 1.38; O 1.74 -0.15 -2.42; Zn -1.11 -1.15 2.58; Sn -2.49 0.82 -1.67; O -3.09 0.78 0.39; O 0.79 -0.83 3.01", "imaginary_wavenumber_cm⁻¹": 143}, "end": {"metals_about_the_emptied_site": "In2Sn"}, "end_over_the_start_eV": {"r²SCAN": 0.07, "HSE06": 0.17, "DD-PBE0": 0.16, "HISS": 0.21, "HSE06, relaxed": 0.16}, "barrier_eV": {"r²SCAN": 0.98, "HSE06": 1.13, "DD-PBE0": 1.13, "HISS": 1.32, "HSE06, relaxed": 1.13}, "barrier's_range_across_methods": {"eV": 0.34, "percent_of_their_mean": 30}, "zero-point_change_eV": -0.05, "rates": {"100 °C": {"prefactor_THz": 69.0, "log10_of_the_rate_per_second": {"r²SCAN": 0.6, "HSE06": -1.5, "DD-PBE0": -1.4, "HISS": -4.0, "HSE06, relaxed": -1.5}, "range_in_decades": 4.6}, "250 °C": {"prefactor_THz": 60.0, "log10_of_the_rate_per_second": {"r²SCAN": 4.4, "HSE06": 2.9, "DD-PBE0": 2.9, "HISS": 1.1, "HSE06, relaxed": 2.9}, "range_in_decades": 3.3}, "400 °C": {"prefactor_THz": 57.0, "log10_of_the_rate_per_second": {"r²SCAN": 6.4, "HSE06": 5.3, "DD-PBE0": 5.3, "HISS": 3.9, "HSE06, relaxed": 5.3}, "range_in_decades": 2.6}}}, {"hop": "the vacancy moves", "saddles_on_the_way": 1, "at_the_highest": "a rearrangement on the way", "film's_change": {"furthest_move": "O by 3.29 Å", "move_over_0.5_Å": "7 O and 1 Zn", "bonds_broken": "4 In–O, 1 Sn–O and 2 Zn–O", "bonds_made": "7 In–O and 3 Zn–O"}, "saddle": {"its_unstable_mode_moves_most": "O", "moving_O's_metals": "In at 2.13 Å (5 O), In at 2.13 Å (5 O), In at 2.21 Å (5 O), Sn at 2.57 Å (6 O)", "atoms_within_3.5_Å_of_the_moving_O_xyz": "O 0.00 0.00 0.00; In 2.07 -0.31 -0.39; In -0.92 1.04 1.61; In -1.54 -0.33 -1.56; O -2.07 -0.83 1.15; Sn -0.60 -2.14 1.29; O 1.45 -2.23 0.15; O -0.61 1.49 -2.62; O -0.35 -1.76 -2.59; O 2.12 0.65 -2.24; O 0.47 2.55 1.88; O 3.04 0.89 1.14", "imaginary_wavenumber_cm⁻¹": 89}, "end": {"metals_about_the_emptied_site": "In2Sn"}, "end_over_the_start_eV": {"r²SCAN": 0.6, "HSE06": 0.82, "DD-PBE0": 0.82, "HISS": 1.03, "HSE06, relaxed": 0.82}, "barrier_eV": {"r²SCAN": 1.15, "HSE06": 1.36, "DD-PBE0": 1.36, "HISS": 1.62, "HSE06, relaxed": 1.37}, "barrier's_range_across_methods": {"eV": 0.48, "percent_of_their_mean": 35}, "zero-point_change_eV": -0.08, "rates": {"100 °C": {"prefactor_THz": 180.0, "log10_of_the_rate_per_second": {"r²SCAN": -1.2, "HSE06": -4.1, "DD-PBE0": -4.1, "HISS": -7.7, "HSE06, relaxed": -4.3}, "range_in_decades": 6.4}, "250 °C": {"prefactor_THz": 140.0, "log10_of_the_rate_per_second": {"r²SCAN": 3.1, "HSE06": 1.0, "DD-PBE0": 1.0, "HISS": -1.5, "HSE06, relaxed": 0.9}, "range_in_decades": 4.6}, "400 °C": {"prefactor_THz": 120.0, "log10_of_the_rate_per_second": {"r²SCAN": 5.5, "HSE06": 3.9, "DD-PBE0": 3.9, "HISS": 1.9, "HSE06, relaxed": 3.8}, "range_in_decades": 3.6}}}]}], "note_on_the_runs": "A run of rough relaxations has up to four, with the time of all and the steps of the longest.", "run_times": ["rough r²SCAN relaxations of a search, in our DFT code, 3 runs (149 atoms): 474 to 791 s each on 4 vCPUs (AMD EPYC, Intel Xeon).", "rough r²SCAN bands, with their saddles and descents, in our DFT code, 13 runs (149 atoms): 171 to 1,275 s each on 4 vCPUs (AMD EPYC, AMD EPYC 9755, Intel Xeon).", "r²SCAN saddle search and single point, in our DFT code, 3 runs (149 atoms): 269 to 284 s each on 8 vCPUs (AMD EPYC 9755, Intel Xeon).", "single points in HSE06, DD-PBE0, HISS, with the search for lower states, in our DFT code, 6 runs (149 atoms): 35 to 58 s each on one H100.", "HSE06 saddle search and single point, in our DFT code, 3 runs (149 atoms): 26 to 38 s each on one H100.", "r²SCAN relaxation and single point, in our DFT code, 3 runs (149 atoms): 208 to 283 s each on 8 vCPUs (AMD EPYC 9755, Intel Xeon).", "HSE06 relaxation and single point, in our DFT code, 3 runs (149 atoms): 20 s each on one H100.", "the whole cell's rough r²SCAN force constants, by finite differences, in our DFT code, 4 runs (149 atoms): 136 to 166 s each on one H100."]}